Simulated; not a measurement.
{"formula": "MnGe", "space_group": "P6_3/mmc", "property": "Bader charges", "method": {"name": "r²SCAN, with Bader's analysis of the density", "program": "our DFT code", "known_error": "In our tests on over 100 crystals, our DFT code's and VASP's mean charges of an element differed by 0.01 e in the median, and by about 0.3 e at most, in perchlorates, where our DFT code's match a calculation with all the electrons."}, "notes": ["A Bader charge is not an oxidation state: in a salt it's usually smaller, and in an alloy it also counts how the atoms share the space.", "Our own script averages the atoms' charges, and gives any maximum of the density on a bond between two like atoms of a non-metal or metalloid to those atoms.", "Electrons between the atoms, as in an electride, count as an atom's unless the density has a maximum there.", "The remaining notes are on the crystal's structure and ground state.", "r²SCAN can give a metal moments that are too large, or that the real one lacks, and can choose the wrong order.", "r²SCAN's large moments on Mn made several metals' volumes over 5% too large in our tests."], "values": {"mean_charges_e": {"Mn": 0.6, "Ge": -0.6}, "mean_basin_volumes_Å3": {"Mn": 12.3, "Ge": 20.3}}, "structure": {"cell": {"a": 3.587, "c": 5.846}, "sites": [["Mn", "2a", 0, 0, 0], ["Ge", "2c", "1/3", "2/3", 0.25]], "relaxed_in": "r²SCAN", "starting_structure": "a guess, made by putting other elements into another crystal's structure, and relaxing or resizing it with learned potentials"}, "ground_state": {"method": "r²SCAN", "program": "our DFT code", "energy_above_hull_meV_per_atom": 30, "magnetic_order": "ferromagnetic"}, "notes_on_the_results": {"notes": ["The remaining notes are on the crystal's structure and ground state.", "The crystal's relaxation began in space group Cmcm with 4 atoms in the primitive cell, and ended within 0.03 Å of the higher symmetry of space group P6_3/mmc."]}, "run_times": {"this_property": ["Our DFT code, r²SCAN single point with Bader charges (4 atoms, 3,456 k-points, spin-polarised): 34 s on 16 vCPUs (AMD EPYC)."]}}